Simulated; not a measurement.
{"material": "Pm-3m Pd₃Sn(110) on R-3c AlF₃(10-14)", "family": "metals on semiconductors and insulators", "design": {"substrate": "AlF3", "film": "Pd3Sn", "fit": 1}, "method": "One abrupt interface between two stoichiometric slabs in vacuum, at 0 K, with the film strained to the substrate. Indices are on the axes of each space group's standard setting. Each crystal was relaxed beforehand in r²SCAN+rVV10 in VASP. The learned potential PET-MAD ranked its faces and endings, and with D3 chose the arrangement, and but for magnetic metals and some other magnets set the film's thinning and inner displacements and each slab's far face, which DFT holds as they are. r²SCAN+rVV10 in our DFT code (PAW, 480 eV, dipole correction) relaxed up to 6 Å on each side of the interface, and the same atoms of each slab alone, for up to three pairs of endings. The values are those of the pair with the highest work of separation less the cost of its two cuts, which is the potential's less what the bare slabs gain in DFT. Band edges are those of the unstrained bulk crystals in HSE06, plus any spin–orbit shift from r²SCAN in VASP, lined up by the atoms' potentials in each slab's middle, and followed to the interface along any field there.", "check_against_measurements": {"summary": "The barriers were compared with published measurements on 249 pairs, whatever face was measured and with a pair's two barriers related by its measured gap, and were 0.45 eV off for electrons and 0.53 for holes (root mean square), with the largest misses on wide gaps. Their differences between two substrates under one metal beat predicting none, though for electrons only narrowly without the gaps of over 5 eV, but those between two metals on one substrate didn't: they were 0.44 eV off against 0.38, though 70% of those measured at 0.2 eV or more had the right sign. The works were compared with those of 62 pairs, mostly from liquid drops on ceramics or glass and then raised by 28% (the median by which the solid metals' calculated surface energies exceed their liquids' measured surface tensions), and were 0.76 J/m² too high on average, most of all on nitrides, SiC and diamond, and their differences were worse than predicting none (1.04 against 0.54 J/m²). The dipole is unchecked. Where two metals' barriers were calculated to differ by 0.65 eV or more, the measured difference was typically a third of that, so a ranking of metals is the calculation's, and may not hold in real contacts. The 25 electron barriers that were calculated at 0.6 eV or less, with 1.5 eV or more for holes, were 0.5 eV too low on average. About a fifth of the library was added after this comparison: most of its magnets, ordered alloys and semimetals, every crystal of over 24 atoms, and those with Pr, Nd or a noble gas. Eleven electron barriers with those metals, seven of them Cr's, were then 0.77 eV off, or 0.43 without Cr on BN, which was 2.2 eV too low. Three more were stopped unfinished.", "properties": {"electron barrier": {"bar": "missed, with an error in a change of substrate of 0.63 eV, against a bar of 0.40 and 1.31 for predicting no change", "least_change_taken_as_resolved": "0.65 eV"}, "hole barrier": {"bar": "missed, with an error in a change of substrate of 0.80 eV, against a bar of 0.40 and 1.71 for predicting no change", "least_change_taken_as_resolved": "0.8 eV"}}, "failed": {"a barrier's change between two metals on one substrate": "an error of 0.44 eV, against a bar of 0.40 and 0.38 for predicting no change", "work of separation": "an error in a change of 1.04 J/m², against a bar of 0.45 and 0.54 for predicting no change"}}, "known_limit": "Against measurements of liquid metals on crystals with a gap, this method's works of separation did worse than predicting no change. They are those of ideal, clean faces, and can be many times the measured ones, above all on diamond, SiC and nitrides. Our DFT code often warns that a k-mesh, which is shifted off Γ, lacks the crystal's symmetry. For 107 bulk crystals with that warning, the HSE06 gaps were within 0.1 eV of VASP's. Its effect on the slabs is untested.", "warnings": ["Nothing tests how far the two crystals would react in time, or whether this interface could be grown. Other faces, endings or oxygen contents can give very different values."], "substrate": {"formula": "AlF3", "space_group": "R-3c", "lattice_lengths_A": [4.795, 4.795, 12.48], "face": "(10-14)", "cells_in_the_ending": 1, "outer_planes_before_relaxing": "F₂, Al₂F₂ at 1.0 Å, F₂ at 2.0 Å, F₂ at 2.5 Å", "on_the_relaxed_bare_face": "each element's outermost atom lies at a depth of 0.0 Å for F and 1.4 Å for Al", "hse06_gap_eV": 10.75, "r2scan_rvv10_gap_without_spin_orbit_coupling_eV": 9.22, "spin_orbit_coupling_included": false, "bare_ionisation_energy_eV": 14.02, "bare_electron_affinity_eV": 3.27}, "film": {"formula": "Pd3Sn", "space_group": "Pm-3m", "lattice_lengths_A": [3.993, 3.993, 3.993], "face": "(110)", "cells_in_the_ending": 1, "outer_planes_before_relaxing": "Pd₂, PdSn at 1.4 Å, Pd₂ at 2.8 Å", "on_the_relaxed_bare_face": "each element's outermost atom lies at a depth of 0.0 Å for Pd and 1.3 Å for Sn", "note": "The lattice lengths are the unstrained crystal's, and the bare levels the strained film's.", "bare_work_function_eV": 4.32}, "fit": "3 cells of Pd₃Sn(110) on 2 of AlF₃(10-14), with [1-11] along [20-2-1], in 66.4 Å² and 188 atoms; the film is strained by +0.1% and −1.9% in the plane and +1.2% along its normal", "values": {"electron_barrier_eV": 3.63, "hole_barrier_eV": 7.12, "work_of_separation_J_per_m2": 0.53, "shortest_distance_across_A": 2.32, "interface_dipole_eV": -2.58}, "standard_errors": {}, "definitions": {"electron_barrier_eV": "The substrate's conduction edge less the Fermi level.", "hole_barrier_eV": "The Fermi level less the substrate's valence edge.", "work_of_separation_J_per_m2": "The energy to part the interface into two relaxed slabs, with the film still strained.", "shortest_distance_across_A": "The shortest distance between an atom of the substrate and one of the film.", "interface_dipole_eV": "How far joining raises the film's levels against the substrate's, from where a common vacuum level puts them."}, "search": ["the learned potential PET-MAD, with D3's dispersion, relaxed 128 placings of 9 pairs of endings, and has a work of separation of 0.67 J/m² for this one", "AlF₃ ends, before relaxing and in one cell of its face, in F₂, Al₂F₂ at 1.0 Å, F₂ at 2.0 Å, F₂ at 2.5 Å", "Pd₃Sn ends, before relaxing and in one cell of its face, in Pd₂, PdSn at 1.4 Å, Pd₂ at 2.8 Å"], "other_endings": ["in the same DFT with AlF₃ ending in F₂, Al₂F₂ at 1.5 Å, F₂ at 2.5 Å, F₂ at 3.0 Å, which ranks 0.04 J/m² behind: electron barrier 3.46 eV, hole barrier 7.28 eV, dipole −2.42 eV and work of separation 0.50 J/m², with a bare ionisation energy of 14.03 eV for AlF₃ and Pd–F nearest across (its joined cell's furthest atom, of F, moved 2.71 Å; less sure, for a rearranged joined cell and a rearranged bare slab)", "in the same DFT with AlF₃ ending in F, F at 0.5 Å, Al₂F₂ at 1.5 Å, F₂ at 2.5 Å (the cut goes through a plane of F₂, and leaves it partly filled, with F), which ranks 0.21 J/m² behind: electron barrier 1.76 eV, hole barrier 8.98 eV, dipole −0.72 eV and work of separation 0.34 J/m², with a bare ionisation energy of 14.03 eV for AlF₃ and Pd–F nearest across (its joined cell's furthest atom, of F, moved 0.61 Å; less sure, for a rearranged bare slab)"], "bonding": "shortest distance across 2.32 Å (Pd–F, the film's atom first); contacts within 1.17 times their covalent radii and 0.7 Å of both atoms' shortest: Pd–Al 4.5 per nm² at 2.83–2.97 Å", "structure": {"cell_A": [[0.0, 6.925, 0.0], [-9.59, 0.0, 0.0], [0.0, 0.0, 48.0]], "symbols": "F F Al Al F F F F F F Al Al F F F F F F Al Al F F F F F F Al Al F F F F F F Al Al F F F F F F Al Al F F F F F F Al Al F F F F F F Al Al F F F F F F Al Al F F F F F F Al Al F F F F F F Al Al F F F F F F Al Al F F F F F F Al Al F F F F F F Al Al F F F F F F Al Al F F F F F F Al Al F F F F Pd Sn Pd Pd Pd Sn Pd Pd Pd Sn Pd Pd Pd Sn Pd Pd Pd Sn Pd Pd Pd Sn Pd Pd Pd Sn Pd Pd Pd Sn Pd Pd Pd Sn Pd Pd Pd Sn Pd Pd Pd Sn Pd Pd Pd Sn Pd Pd Pd Sn Pd Pd Pd Sn Pd Pd Pd Sn Pd Pd", "substrate_atoms": 128, "positions_from_the_learned_potential_A": [[-1.68, 4.71, 6.98], [-3.16, 1.26, 7.0], [-2.44, 1.04, 8.47], [-2.36, 4.5, 8.47], [-1.9, 2.76, 8.57], [-2.89, 6.22, 8.57], [-3.87, 4.08, 9.33], [-0.92, 0.62, 9.33], [-3.39, 1.33, 9.94], [-1.4, 4.8, 9.93], [-9.57, 4.33, 10.9], [-0.02, 0.87, 10.9], [-4.29, 6.07, 10.92], [-0.5, 2.61, 10.92], [-1.47, 0.45, 11.86], [-3.32, 3.91, 11.87], [-0.93, 4.59, 12.41], [-3.86, 1.13, 12.42], [-2.4, 0.71, 13.39], [-2.4, 4.18, 13.39], [-1.91, 2.44, 13.39], [-2.88, 5.91, 13.39], [-3.84, 3.77, 14.39], [-0.96, 0.31, 14.39], [-3.35, 0.98, 14.89], [-1.44, 4.44, 14.89], [0.0, 4.03, 15.89], [-0.0, 0.57, 15.89], [-4.31, 5.76, 15.89], [-0.48, 2.3, 15.89], [-1.44, 0.16, 16.88], [-3.35, 3.63, 16.88], [-0.96, 4.3, 17.39], [-3.84, 0.83, 17.39], [-2.4, 0.43, 18.38], [-2.4, 3.89, 18.38], [-1.91, 2.16, 18.38], [-2.88, 5.62, 18.38], [-3.84, 3.48, 19.38], [-0.96, 0.02, 19.38], [-3.35, 0.69, 19.88], [-1.44, 4.15, 19.88], [0.0, 3.75, 20.88], [-0.0, 0.29, 20.88], [-4.31, 5.48, 20.88], [-0.48, 2.02, 20.88], [-1.47, 6.79, 21.87], [-3.31, 3.34, 21.85], [-0.92, 4.01, 22.42], [-3.87, 0.55, 22.42], [-2.42, 0.12, 23.37], [-2.37, 3.58, 23.35], [-1.9, 1.85, 23.4], [-2.89, 5.31, 23.42], [-3.86, 3.12, 24.26], [-0.95, 6.63, 24.31], [-3.38, 0.39, 24.95], [-1.44, 3.81, 24.94], [-9.49, 3.37, 25.76], [-4.89, 6.87, 25.83], [-4.29, 5.16, 25.84], [-0.53, 1.68, 25.96], [-1.46, 6.38, 26.79], [-3.34, 3.03, 26.75], [-6.47, 4.71, 6.98], [-7.95, 1.26, 7.0], [-7.24, 1.04, 8.47], [-7.15, 4.5, 8.47], [-6.69, 2.76, 8.57], [-7.68, 6.22, 8.57], [-8.67, 4.08, 9.33], [-5.72, 0.62, 9.33], [-8.19, 1.33, 9.94], [-6.2, 4.8, 9.93], [-4.77, 4.33, 10.9], [-4.82, 0.87, 10.9], [-9.09, 6.07, 10.92], [-5.3, 2.61, 10.92], [-6.27, 0.45, 11.86], [-8.12, 3.91, 11.87], [-5.73, 4.59, 12.41], [-8.66, 1.13, 12.42], [-7.19, 0.71, 13.39], [-7.19, 4.18, 13.39], [-6.71, 2.44, 13.39], [-7.68, 5.91, 13.39], [-8.63, 3.77, 14.39], [-5.75, 0.31, 14.39], [-8.15, 0.98, 14.89], [-6.24, 4.44, 14.89], [-4.8, 4.03, 15.89], [-4.8, 0.57, 15.89], [-9.11, 5.76, 15.89], [-5.28, 2.3, 15.89], [-6.24, 0.16, 16.88], [-8.15, 3.63, 16.88], [-5.75, 4.3, 17.39], [-8.63, 0.83, 17.39], [-7.19, 0.43, 18.38], [-7.19, 3.89, 18.38], [-6.71, 2.16, 18.38], [-7.68, 5.62, 18.38], [-8.63, 3.48, 19.38], [-5.75, 0.02, 19.38], [-8.15, 0.69, 19.88], [-6.24, 4.15, 19.88], [-4.8, 3.75, 20.88], [-4.8, 0.29, 20.88], [-9.11, 5.48, 20.88], [-5.28, 2.02, 20.88], [-6.27, 6.8, 21.87], [-8.11, 3.34, 21.85], [-5.71, 4.01, 22.42], [-8.67, 0.55, 22.42], [-7.23, 0.13, 23.37], [-7.16, 3.58, 23.35], [-6.69, 1.85, 23.4], [-7.69, 5.31, 23.42], [-8.65, 3.1, 24.25], [-5.75, 6.63, 24.31], [-8.17, 0.38, 24.96], [-6.23, 3.82, 24.95], [-4.69, 3.4, 25.78], [-0.09, 6.84, 25.85], [-9.08, 5.13, 25.83], [-5.3, 1.71, 25.96], [-6.22, 6.43, 26.82], [-8.18, 3.0, 26.77], [-2.66, 4.77, 41.0], [-1.06, 0.15, 41.02], [-1.87, 2.45, 39.7], [-3.45, 0.16, 39.7], [-1.06, 0.15, 38.24], [-2.66, 4.77, 38.24], [-3.46, 0.15, 36.84], [-1.86, 2.46, 36.84], [-2.66, 4.77, 35.42], [-1.06, 0.15, 35.42], [-1.86, 2.46, 33.99], [-3.46, 0.15, 33.99], [-1.05, 0.15, 32.58], [-2.66, 4.77, 32.57], [-3.44, 0.16, 31.19], [-1.88, 2.46, 31.19], [-2.66, 4.78, 29.81], [-1.04, 0.16, 29.69], [-1.86, 2.43, 28.45], [-3.48, 0.13, 28.38], [-5.85, 0.15, 41.0], [-4.26, 2.46, 41.02], [-5.06, 4.76, 39.7], [-6.65, 2.47, 39.7], [-4.26, 2.46, 38.24], [-5.85, 0.15, 38.24], [-6.65, 2.46, 36.84], [-5.05, 4.77, 36.84], [-5.85, 0.15, 35.42], [-4.26, 2.46, 35.42], [-5.06, 4.77, 33.99], [-6.65, 2.46, 33.99], [-4.26, 2.46, 32.58], [-5.85, 0.15, 32.57], [-6.66, 2.47, 31.19], [-5.06, 4.76, 31.2], [-5.85, 0.15, 29.8], [-4.28, 2.45, 29.66], [-5.06, 4.75, 28.44], [-6.65, 2.44, 28.44], [-9.05, 2.46, 41.0], [-7.45, 4.77, 41.02], [-8.26, 0.14, 39.7], [-0.25, 4.78, 39.7], [-7.45, 4.77, 38.24], [-9.05, 2.46, 38.24], [-0.26, 4.77, 36.84], [-8.25, 0.15, 36.84], [-9.05, 2.46, 35.42], [-7.45, 4.77, 35.42], [-8.25, 0.15, 33.99], [-0.26, 4.77, 33.99], [-7.45, 4.77, 32.59], [-9.05, 2.45, 32.57], [-0.25, 4.77, 31.2], [-8.24, 0.13, 31.18], [-9.06, 2.45, 29.8], [-7.46, 4.77, 29.65], [-8.29, 0.16, 28.36], [-0.27, 4.74, 28.44]], "relaxed_positions_A": [[-1.68, 4.71, 6.98], [-3.16, 1.26, 7.0], [-2.44, 1.04, 8.47], [-2.36, 4.5, 8.47], [-1.9, 2.76, 8.57], [-2.89, 6.22, 8.57], [-3.87, 4.08, 9.33], [-0.92, 0.62, 9.33], [-3.39, 1.33, 9.94], [-1.4, 4.8, 9.93], [-9.57, 4.33, 10.9], [-0.02, 0.87, 10.9], [-4.29, 6.07, 10.92], [-0.5, 2.61, 10.92], [-1.47, 0.45, 11.86], [-3.32, 3.91, 11.87], [-0.93, 4.59, 12.41], [-3.86, 1.13, 12.42], [-2.4, 0.71, 13.39], [-2.4, 4.18, 13.39], [-1.91, 2.44, 13.39], [-2.88, 5.91, 13.39], [-3.84, 3.77, 14.39], [-0.96, 0.31, 14.39], [-3.35, 0.98, 14.89], [-1.44, 4.44, 14.89], [0.0, 4.03, 15.89], [0.0, 0.57, 15.89], [-4.31, 5.76, 15.89], [-0.48, 2.3, 15.89], [-1.44, 0.16, 16.88], [-3.35, 3.63, 16.88], [-0.96, 4.3, 17.39], [-3.84, 0.83, 17.39], [-2.4, 0.43, 18.38], [-2.4, 3.89, 18.38], [-1.91, 2.16, 18.38], [-2.88, 5.62, 18.38], [-3.84, 3.48, 19.38], [-0.96, 0.02, 19.38], [-3.35, 0.69, 19.88], [-1.44, 4.15, 19.88], [0.0, 3.75, 20.88], [0.0, 0.29, 20.88], [-4.31, 5.48, 20.88], [-0.48, 2.02, 20.88], [-1.47, 6.8, 21.86], [-3.31, 3.34, 21.83], [-0.93, 4.01, 22.39], [-3.86, 0.54, 22.4], [-2.43, 0.13, 23.39], [-2.37, 3.59, 23.36], [-1.91, 1.85, 23.38], [-2.88, 5.31, 23.4], [-3.88, 3.13, 24.22], [-0.95, 6.65, 24.3], [-3.39, 0.38, 24.93], [-1.43, 3.82, 24.92], [-9.48, 3.4, 25.79], [-4.9, 6.85, 25.87], [-4.31, 5.13, 25.82], [-0.5, 1.71, 25.94], [-1.46, 6.42, 26.77], [-3.34, 2.98, 26.69], [-6.47, 4.71, 6.98], [-7.95, 1.26, 7.0], [-7.24, 1.04, 8.47], [-7.15, 4.5, 8.47], [-6.69, 2.76, 8.57], [-7.68, 6.22, 8.57], [-8.67, 4.08, 9.33], [-5.72, 0.62, 9.33], [-8.19, 1.33, 9.94], [-6.2, 4.8, 9.93], [-4.77, 4.33, 10.9], [-4.82, 0.87, 10.9], [-9.09, 6.07, 10.92], [-5.3, 2.61, 10.92], [-6.27, 0.45, 11.86], [-8.12, 3.91, 11.87], [-5.73, 4.59, 12.41], [-8.66, 1.13, 12.42], [-7.19, 0.71, 13.39], [-7.19, 4.18, 13.39], [-6.71, 2.44, 13.39], [-7.68, 5.91, 13.39], [-8.63, 3.77, 14.39], [-5.75, 0.31, 14.39], [-8.15, 0.98, 14.89], [-6.24, 4.44, 14.89], [-4.8, 4.03, 15.89], [-4.8, 0.57, 15.89], [-9.11, 5.76, 15.89], [-5.28, 2.3, 15.89], [-6.24, 0.16, 16.88], [-8.15, 3.63, 16.88], [-5.75, 4.3, 17.39], [-8.63, 0.83, 17.39], [-7.19, 0.43, 18.38], [-7.19, 3.89, 18.38], [-6.71, 2.16, 18.38], [-7.68, 5.62, 18.38], [-8.63, 3.48, 19.38], [-5.75, 0.02, 19.38], [-8.15, 0.69, 19.88], [-6.24, 4.15, 19.88], [-4.8, 3.75, 20.88], [-4.8, 0.29, 20.88], [-9.11, 5.48, 20.88], [-5.28, 2.02, 20.88], [-6.26, 6.8, 21.86], [-8.11, 3.34, 21.83], [-5.73, 4.01, 22.39], [-8.65, 0.54, 22.4], [-7.21, 0.13, 23.38], [-7.18, 3.58, 23.36], [-6.7, 1.85, 23.37], [-7.68, 5.31, 23.39], [-8.67, 3.15, 24.23], [-5.74, 6.65, 24.3], [-8.18, 0.39, 24.92], [-6.23, 3.81, 24.91], [-4.7, 3.37, 25.75], [-0.09, 6.87, 25.84], [-9.09, 5.16, 25.83], [-5.33, 1.7, 25.93], [-6.3, 6.38, 26.76], [-8.08, 3.01, 26.68], [-2.68, 4.79, 40.98], [-1.08, 0.17, 41.0], [-1.88, 2.47, 39.69], [-3.47, 0.18, 39.69], [-1.08, 0.17, 38.23], [-2.68, 4.79, 38.23], [-3.47, 0.17, 36.83], [-1.88, 2.48, 36.83], [-2.68, 4.79, 35.41], [-1.08, 0.17, 35.41], [-1.88, 2.48, 33.98], [-3.47, 0.17, 33.98], [-1.07, 0.17, 32.55], [-2.68, 4.79, 32.56], [-3.46, 0.18, 31.14], [-1.89, 2.49, 31.16], [-2.67, 4.81, 29.75], [-1.05, 0.19, 29.7], [-1.89, 2.45, 28.44], [-3.51, 0.16, 28.33], [-5.87, 0.17, 40.98], [-4.27, 2.48, 41.0], [-5.08, 4.78, 39.69], [-6.67, 2.49, 39.69], [-4.27, 2.48, 38.23], [-5.87, 0.17, 38.23], [-6.67, 2.48, 36.83], [-5.07, 4.79, 36.83], [-5.87, 0.17, 35.41], [-4.27, 2.48, 35.41], [-5.07, 4.79, 33.98], [-6.67, 2.48, 33.98], [-4.28, 2.48, 32.56], [-5.86, 0.17, 32.56], [-6.69, 2.48, 31.17], [-5.07, 4.79, 31.17], [-5.86, 0.18, 29.77], [-4.3, 2.49, 29.69], [-5.11, 4.8, 28.43], [-6.67, 2.47, 28.43], [-9.07, 2.48, 40.98], [-7.47, 4.79, 41.0], [-8.28, 0.16, 39.69], [-0.27, 4.8, 39.69], [-7.47, 4.79, 38.23], [-9.07, 2.48, 38.23], [-0.28, 4.79, 36.83], [-8.27, 0.17, 36.83], [-9.07, 2.48, 35.41], [-7.47, 4.79, 35.41], [-8.27, 0.17, 33.98], [-0.28, 4.79, 33.98], [-7.47, 4.79, 32.56], [-9.07, 2.48, 32.56], [-0.28, 4.78, 31.16], [-8.25, 0.16, 31.16], [-9.08, 2.46, 29.76], [-7.49, 4.78, 29.71], [-8.29, 0.15, 28.36], [-0.27, 4.74, 28.41]], "largest_force_eV_per_A": 0.068}, "run_times": ["structure search with the learned potential PET-MAD and D3 (188 atoms): 2,793 s on 16 vCPUs (AMD EPYC).", "r²SCAN+rVV10 potentials and edges of a bulk crystal in our DFT code (8 atoms): 9 s on 16 vCPUs (AMD EPYC).", "HSE06 band edges of a bulk crystal in our DFT code (8 atoms): 10 s on 16 vCPUs (Intel Xeon).", "r²SCAN+rVV10 relaxation of a slab in our DFT code, 8 runs (60 to 188 atoms): 27 to 1,458 s each on 16 vCPUs (AMD EPYC).", "r²SCAN+rVV10 single point of a slab in our DFT code, 3 runs (188 atoms): 241 to 396 s each on 60 vCPUs (AMD EPYC, Intel Xeon).", "r²SCAN+rVV10 single point of a slab in our DFT code, 4 runs (60 to 128 atoms): 86 to 226 s each on 16 vCPUs (AMD EPYC)."]}